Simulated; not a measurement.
{"material": "amorphous Si₅₂Al₄₈ oxynitride with 15% N", "family": "silicate, aluminate and oxynitride glasses", "design": {"Al": 48, "Mg": 0, "Sr": 0, "La": 0, "Y": 0, "Sc": 0, "Ta": 0, "Ti": 0, "nitrogen": 15}, "nominal_atomic_percent": {"Si": 19.72, "Al": 18.2, "O": 52.77, "N": 9.31}, "method": "One small cell of this glass, which a learned potential quenched from the melt. r²SCAN in the DFT code relaxed the atoms without spin, in a cell whose volume the potential had set, and HSE06 was run on the result. A gap lies between a cell's highest filled and lowest empty levels at Γ, so tail and defect states count. The formation energy is from the elements' crystals and O₂ and N₂ molecules, with no correction. The quench is many orders of magnitude faster than any real melt's, and the glass has no hydrogen or pores, so a deposited film may be denser or lighter. This composition may crystallise, unmix or lose nitrogen when it is really melted.", "check_against_measurements": "None of these values has been checked against measurements.", "atoms_in_the_cell": {"Al": 14, "N": 8, "O": 41, "Si": 16}, "shows_crystalline_order": false, "formation_energy_ev_per_atom": -2.637, "r2scan_gap_ev": 3.795, "hse06_gap_ev": 4.731, "relaxation": {"converged": true, "steps": 8, "energy_change_ev": -0.069, "largest_force_left_ev_per_angstrom": 0.016}, "structure_from_the_learned_potential": {"cubic_cell_side_angstrom": 10.01, "positions_angstrom": {"Al": [[8.826, 3.26, 8.813], [0.214, 0.235, 2.871], [5.838, 4.298, 9.505], [4.331, 3.83, 7.029], [2.973, 9.955, 4.591], [1.088, 3.391, 2.249], [3.826, 3.49, 4.206], [4.634, 8.575, 6.397], [9.491, 8.148, 0.843], [6.616, 6.34, 7.639], [2.973, 1.188, 2.312], [9.863, 5.514, 6.742], [6.588, 5.106, 3.468], [1.761, 4.897, 5.061]], "N": [[9.528, 6.292, 0.424], [0.713, 8.651, 2.098], [1.436, 6.241, 6.226], [4.803, 4.81, 3.343], [6.197, 7.7, 6.468], [9.547, 0.641, 7.062], [3.406, 8.24, 7.736], [4.4, 5.046, 0.548]], "O": [[4.609, 0.157, 5.532], [8.549, 0.635, 2.619], [7.264, 5.444, 1.905], [3.293, 3.699, 8.448], [8.133, 3.034, 7.268], [1.493, 4.141, 0.601], [7.718, 4.196, 9.826], [1.812, 0.337, 8.75], [0.909, 8.605, 6.851], [6.939, 6.439, 9.35], [3.186, 4.18, 5.747], [3.116, 9.474, 2.83], [9.965, 4.659, 8.364], [2.099, 5.969, 9.234], [5.689, 2.576, 9.302], [3.854, 1.876, 1.062], [3.356, 1.714, 3.956], [2.861, 6.738, 2.256], [1.255, 1.6, 2.232], [5.343, 7.158, 2.139], [0.034, 4.365, 5.36], [8.979, 2.052, 4.942], [5.611, 4.872, 7.744], [9.521, 9.233, 9.49], [0.983, 0.031, 4.627], [9.518, 3.671, 2.848], [7.537, 4.199, 4.545], [7.199, 6.879, 4.033], [6.267, 0.812, 1.183], [8.75, 8.633, 5.277], [2.13, 4.096, 3.494], [9.719, 1.917, 9.387], [6.443, 9.198, 3.283], [3.105, 8.263, 5.286], [5.069, 2.762, 5.778], [8.255, 6.314, 6.599], [6.971, 0.907, 6.192], [4.494, 0.204, 9.178], [2.893, 8.589, 0.411], [7.865, 7.946, 1.509], [6.217, 1.613, 3.742]], "Si": [[2.336, 8.263, 1.898], [7.909, 5.767, 0.483], [0.005, 9.505, 5.898], [6.95, 0.613, 2.65], [0.153, 0.488, 8.724], [7.592, 7.513, 5.554], [4.296, 5.875, 2.094], [8.979, 3.566, 4.348], [8.379, 1.699, 6.429], [0.667, 5.379, 9.697], [5.103, 1.366, 0.156], [5.72, 1.37, 5.283], [6.744, 7.76, 2.616], [3.02, 4.664, 9.692], [3.102, 9.341, 9.002], [2.213, 7.668, 6.613]]}}, "structure_relaxed_by_dft": {"cubic_cell_side_angstrom": 10.01, "positions_angstrom": {"Al": [[8.841, 3.229, 8.836], [0.217, 0.229, 2.857], [5.856, 4.349, 9.501], [4.32, 3.821, 7.032], [2.988, 9.941, 4.57], [1.069, 3.386, 2.246], [3.82, 3.488, 4.199], [4.637, 8.587, 6.406], [9.476, 8.153, 0.839], [6.603, 6.348, 7.646], [2.98, 1.188, 2.299], [9.866, 5.503, 6.74], [6.583, 5.108, 3.476], [1.758, 4.891, 5.056]], "N": [[9.523, 6.303, 0.4], [0.707, 8.642, 2.087], [1.451, 6.23, 6.236], [4.801, 4.816, 3.346], [6.201, 7.704, 6.476], [9.547, 0.633, 7.066], [3.407, 8.249, 7.735], [4.387, 5.043, 0.551]], "O": [[4.611, 0.157, 5.524], [8.551, 0.632, 2.618], [7.281, 5.411, 1.923], [3.267, 3.721, 8.441], [8.137, 3.009, 7.297], [1.487, 4.161, 0.6], [7.748, 4.166, 9.853], [1.826, 0.332, 8.755], [0.928, 8.611, 6.853], [6.864, 6.342, 9.385], [3.192, 4.192, 5.734], [3.105, 9.477, 2.82], [9.974, 4.643, 8.364], [2.089, 5.99, 9.239], [5.679, 2.616, 9.29], [3.869, 1.905, 1.073], [3.345, 1.71, 3.95], [2.859, 6.732, 2.25], [1.261, 1.602, 2.222], [5.348, 7.154, 2.127], [0.035, 4.355, 5.359], [8.944, 2.056, 4.948], [5.598, 4.88, 7.725], [9.537, 9.208, 9.469], [0.978, 0.02, 4.627], [9.5, 3.661, 2.851], [7.535, 4.22, 4.566], [7.197, 6.896, 4.032], [6.281, 0.863, 1.174], [8.762, 8.627, 5.288], [2.124, 4.091, 3.483], [9.737, 1.886, 9.399], [6.429, 9.213, 3.26], [3.116, 8.251, 5.286], [5.073, 2.76, 5.77], [8.258, 6.315, 6.606], [6.962, 0.909, 6.212], [4.503, 0.235, 9.175], [2.897, 8.597, 0.416], [7.844, 7.938, 1.483], [6.225, 1.616, 3.745]], "Si": [[2.33, 8.257, 1.893], [7.919, 5.741, 0.5], [0.018, 9.499, 5.907], [6.948, 0.625, 2.637], [0.172, 0.469, 8.726], [7.6, 7.515, 5.562], [4.302, 5.876, 2.088], [8.964, 3.565, 4.354], [8.378, 1.687, 6.441], [0.666, 5.387, 9.69], [5.105, 1.404, 0.152], [5.731, 1.371, 5.284], [6.742, 7.775, 2.612], [3.016, 4.679, 9.69], [3.121, 9.35, 9.01], [2.216, 7.672, 6.608]]}}, "run_times": ["a learned potential's quench at 7 K/ps in LAMMPS, 4 melts to a run, 4 runs (398 to 401 atoms): 3,436 to 3,701 s each on 4 vCPUs (AMD EPYC).", "a learned potential's quench of 6 small cells in LAMMPS (79 atoms): 230 s on 4 vCPUs (AMD EPYC).", "r²SCAN relaxation, 6 runs (79 to 82 atoms): 16 to 38 s each on 16 vCPUs (AMD EPYC, Intel Xeon).", "r²SCAN single point, 6 runs (79 to 82 atoms): 6 to 19 s each on 16 vCPUs (AMD EPYC, Intel Xeon).", "HSE06 single point, 6 runs (79 to 82 atoms): 13 to 27 s each on 16 vCPUs (AMD EPYC, Intel Xeon)."]}